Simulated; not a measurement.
{"material": "I4/mmm BaO₂(001) on P6₃/mmc MoS₂(0001)", "family": "junctions of semiconductors and insulators", "design": {"substrate": "MoS2", "film": "BaO2", "fit": 1}, "method": "One abrupt interface between two stoichiometric slabs in vacuum, at 0 K, with the film strained to the substrate. Indices are on the axes of each space group's standard setting. Each crystal was relaxed beforehand in r²SCAN+rVV10 in VASP. The learned potential PET-MAD ranked its faces and endings, and with D3 chose the arrangement, and but for magnetic metals and some other magnets set the film's thinning and inner displacements and each slab's far face, which DFT holds as they are. r²SCAN+rVV10 in our DFT code (PAW, 480 eV, dipole correction) relaxed up to 6 Å on each side of the interface, and the same atoms of each slab alone, for up to three pairs of endings. The values are those of the pair with the highest work of separation less the cost of its two cuts, which is the potential's less what the bare slabs gain in DFT. Band edges are those of the unstrained bulk crystals in HSE06, plus any spin–orbit shift from r²SCAN in VASP, lined up by the atoms' potentials in each slab's middle, and followed to the interface along any field there.", "check_against_measurements": {"summary": "The valence offsets were compared with published measurements on 103 pairs, whatever face was measured, and the conduction offsets on 40, many of them derived from measured gaps. They were 0.91 and 0.93 eV off (root mean square). Half of the valence offsets were within 0.38 eV, but 19 missed by over 1 eV, and the worst by 3.9 eV. Sorted afterwards, those with a face that is said to be made neutral by a partly filled plane, or with a warning of a field, did no better than predicting no change, and those with a gap of over 6 eV were about 1.2 eV off. The work and the dipole are unchecked. About a fifth of the library was added after this comparison: most of its magnets, ordered alloys and semimetals, every crystal of over 24 atoms, and those with Pr, Nd or a noble gas.", "properties": {"valence offset": {"bar": "missed, with a mean error in a change of 0.92 eV, against a bar of 0.35 and 1.76 for predicting no change", "least_change_taken_as_resolved": "0.95 eV"}, "conduction offset": {"bar": "missed, with a mean error in a change of 0.70 eV, against a bar of 0.35 and 1.42 for predicting no change", "least_change_taken_as_resolved": "0.95 eV"}}}, "known_limit": "Our DFT code often warns that a k-mesh, which is shifted off Γ, lacks the crystal's symmetry. For 107 bulk crystals with that warning, the HSE06 gaps were within 0.1 eV of VASP's. Its effect on the slabs is untested.", "warnings": ["Nothing tests how far the two crystals would react in time, or whether this interface could be grown. Other faces, endings or oxygen contents can give very different values."], "substrate": {"formula": "MoS2", "space_group": "P6_3/mmc", "lattice_lengths_A": [3.175, 3.175, 12.402], "face": "(0001)", "cells_in_the_ending": 1, "outer_planes_before_relaxing": "S, Mo at 1.6 Å", "on_the_relaxed_bare_face": "each element's outermost atom lies at a depth of 0.0 Å for S and 1.6 Å for Mo", "hse06_gap_eV": 1.45, "r2scan_rvv10_gap_without_spin_orbit_coupling_eV": 1.01, "spin_orbit_coupling_included": true, "bare_ionisation_energy_eV": 5.73, "bare_electron_affinity_eV": 4.29}, "film": {"formula": "BaO2", "space_group": "I4/mmm", "lattice_lengths_A": [3.79, 3.79, 6.813], "face": "(001)", "cells_in_the_ending": 1, "outer_planes_before_relaxing": "O, Ba at 0.7 Å, O at 1.5 Å", "on_the_relaxed_bare_face": "each element's outermost atom lies at a depth of 0.0 Å for O and 0.8 Å for Ba", "note": "The lattice lengths are the unstrained crystal's, and the bare levels the strained film's.", "hse06_gap_eV": 3.86, "r2scan_rvv10_gap_without_spin_orbit_coupling_eV": 2.68, "spin_orbit_coupling_included": true, "bare_ionisation_energy_eV": 5.56, "bare_electron_affinity_eV": 1.71}, "fit": "3 cells of BaO₂(001) on 5 of MoS₂(0001), with [110] along [1-100], in 43.6 Å² and 114 atoms; the film is strained by +2.6% and −1.3% in the plane and +0.1% along its normal", "values": {"valence_offset_eV": -0.28, "conduction_offset_eV": 2.13, "work_of_separation_J_per_m2": 0.4, "shortest_distance_across_A": 2.97, "interface_dipole_eV": -0.45, "alignment": "straddling (type I), with the lower conduction edge in MoS₂ and the higher valence edge in MoS₂"}, "standard_errors": {}, "definitions": {"valence_offset_eV": "The film's valence edge less the substrate's.", "conduction_offset_eV": "The film's conduction edge less the substrate's.", "work_of_separation_J_per_m2": "The energy to part the interface into two relaxed slabs, with the film still strained.", "shortest_distance_across_A": "The shortest distance between an atom of the substrate and one of the film.", "interface_dipole_eV": "How far joining raises the film's levels against the substrate's, from where a common vacuum level puts them."}, "search": ["the learned potential PET-MAD, with D3's dispersion, relaxed 32 placings, and has a work of separation of 0.51 J/m² for this one", "MoS₂ ends, before relaxing and in one cell of its face, in S, Mo at 1.6 Å", "BaO₂ ends, before relaxing and in one cell of its face, in O, Ba at 0.7 Å, O at 1.5 Å"], "other_endings": [], "bonding": "shortest distance across 2.97 Å (O–S, the film's atom first); contacts within 1.17 times their covalent radii and 0.7 Å of both atoms' shortest: Ba–S 4.6 per nm² at 3.69 Å", "structure": {"cell_A": [[0.0, 5.499, 0.0], [-7.937, -2.749, 0.0], [0.0, 0.0, 56.0]], "symbols": "S Mo S S Mo S S Mo S S Mo S S Mo S S Mo S S Mo S S Mo S S Mo S S Mo S S Mo S S Mo S S Mo S S Mo S S Mo S S Mo S S Mo S S Mo S S Mo S S Mo S O Ba O O Ba O O Ba O O Ba O O Ba O O Ba O O Ba O O Ba O O Ba O O Ba O O Ba O O Ba O O Ba O O Ba O O Ba O O Ba O O Ba O O Ba O", "substrate_atoms": 60, "positions_from_the_learned_potential_A": [[-4.76, 0.92, 6.62], [-6.35, 1.83, 8.18], [-4.76, 0.92, 9.74], [-6.35, 1.83, 12.79], [-4.76, 0.92, 14.34], [-6.35, 1.83, 15.9], [-4.76, 0.92, 18.99], [-6.35, 1.83, 20.54], [-4.76, 0.92, 22.1], [-6.35, 1.83, 25.11], [-4.76, 0.92, 26.66], [-6.35, 1.83, 28.22], [-1.59, 0.92, 6.62], [-3.18, 1.83, 8.18], [-1.59, 0.92, 9.74], [-3.17, 1.83, 12.79], [-1.59, 0.92, 14.34], [-3.17, 1.83, 15.9], [-1.59, 0.92, 18.99], [-3.17, 1.83, 20.54], [-1.59, 0.92, 22.1], [-3.17, 1.84, 25.11], [-1.59, 0.91, 26.67], [-3.17, 1.84, 28.22], [-3.18, 3.67, 6.62], [-4.76, -0.92, 8.18], [-3.18, 3.67, 9.74], [-4.76, -0.92, 12.79], [-3.17, 3.67, 14.34], [-4.76, -0.92, 15.9], [-3.17, 3.67, 18.99], [-4.76, -0.92, 20.54], [-3.17, 3.67, 22.1], [-4.76, -0.91, 25.11], [-3.17, 3.67, 26.66], [-4.76, -0.91, 28.22], [-6.35, -1.83, 6.62], [-0.0, 1.83, 8.18], [-6.35, -1.83, 9.74], [-0.0, 1.83, 12.79], [-6.35, -1.83, 14.34], [-0.0, 1.83, 15.9], [-6.35, -1.83, 18.99], [-0.0, 1.83, 20.54], [-6.35, -1.83, 22.1], [-7.94, -0.92, 25.11], [-6.35, -1.84, 26.66], [-7.93, -0.93, 28.22], [-0.0, 3.67, 6.62], [-1.59, 4.58, 8.18], [-0.0, 3.67, 9.74], [-1.59, 4.58, 12.79], [-0.0, 3.67, 14.34], [-1.59, 4.58, 15.9], [-0.0, 3.67, 18.99], [-1.59, 4.58, 20.54], [-0.0, 3.67, 22.1], [-1.58, 4.58, 25.11], [-7.93, 0.91, 26.67], [-1.58, 4.58, 28.22], [-2.64, 3.16, 49.38], [-2.64, 0.41, 48.62], [-2.64, 3.17, 47.88], [-2.64, 0.42, 45.99], [-2.64, 3.17, 45.24], [-2.64, 0.42, 44.51], [-2.64, 3.17, 42.59], [-2.64, 0.42, 41.85], [-2.64, 3.17, 41.1], [-2.64, 0.42, 39.18], [-2.64, 3.17, 38.44], [-2.64, 0.42, 37.69], [-2.64, 3.17, 35.77], [-2.64, 0.42, 35.01], [-2.64, 3.17, 34.3], [-2.64, 0.42, 32.43], [-2.64, 3.15, 31.61], [-2.64, 0.41, 30.95], [-7.93, -2.34, 49.38], [-7.93, 0.41, 48.62], [-7.93, -2.33, 47.88], [-7.93, 0.42, 45.99], [-7.93, -2.33, 45.24], [-7.93, 0.42, 44.51], [-7.93, -2.33, 42.59], [-7.93, 0.42, 41.85], [-7.93, -2.33, 41.1], [-7.93, 0.42, 39.18], [-7.93, -2.33, 38.44], [-7.93, 0.42, 37.69], [-7.93, -2.33, 35.77], [-7.93, 0.42, 35.01], [-7.93, -2.32, 34.3], [-7.93, 0.43, 32.43], [-7.93, -2.34, 31.61], [-7.93, 0.41, 30.95], [-5.29, 0.41, 49.38], [-5.29, 3.16, 48.62], [-5.29, 0.42, 47.88], [-5.29, 3.17, 45.99], [-5.29, 0.42, 45.24], [-5.28, 3.17, 44.51], [-5.28, 0.42, 42.59], [-5.28, 3.17, 41.85], [-5.28, 0.42, 41.1], [-5.28, 3.17, 39.18], [-5.28, 0.42, 38.44], [-5.28, 3.17, 37.69], [-5.28, 0.42, 35.77], [-5.28, 3.16, 35.01], [-5.29, 0.42, 34.3], [-5.28, 3.16, 32.43], [-5.29, 0.4, 31.6], [-5.29, 3.16, 30.95]], "relaxed_positions_A": [[-4.76, 0.92, 6.62], [-6.35, 1.83, 8.18], [-4.76, 0.92, 9.74], [-6.35, 1.83, 12.79], [-4.76, 0.92, 14.34], [-6.35, 1.83, 15.9], [-4.76, 0.92, 18.99], [-6.35, 1.83, 20.54], [-4.76, 0.92, 22.1], [-6.35, 1.83, 25.17], [-4.76, 0.92, 26.72], [-6.35, 1.83, 28.28], [-1.59, 0.92, 6.62], [-3.18, 1.83, 8.18], [-1.59, 0.92, 9.74], [-3.17, 1.83, 12.79], [-1.59, 0.92, 14.34], [-3.17, 1.83, 15.9], [-1.59, 0.92, 18.99], [-3.17, 1.83, 20.54], [-1.59, 0.92, 22.1], [-3.17, 1.84, 25.17], [-1.58, 0.92, 26.72], [-3.17, 1.84, 28.28], [-3.18, 3.67, 6.62], [-4.76, -0.92, 8.18], [-3.18, 3.67, 9.74], [-4.76, -0.92, 12.79], [-3.17, 3.67, 14.34], [-4.76, -0.92, 15.9], [-3.17, 3.67, 18.99], [-4.76, -0.92, 20.54], [-3.17, 3.67, 22.1], [-4.76, -0.91, 25.17], [-3.17, 3.67, 26.72], [-4.76, -0.91, 28.28], [-6.35, -1.83, 6.62], [-0.0, 1.83, 8.18], [-6.35, -1.83, 9.74], [0.0, 1.83, 12.79], [-6.35, -1.83, 14.34], [0.0, 1.83, 15.9], [-6.35, -1.83, 18.99], [0.0, 1.83, 20.54], [-6.35, -1.83, 22.1], [-7.93, -0.92, 25.17], [-6.35, -1.83, 26.72], [-7.93, -0.92, 28.27], [-0.0, 3.67, 6.62], [-1.59, 4.58, 8.18], [-0.0, 3.67, 9.74], [-1.59, 4.58, 12.79], [0.0, 3.67, 14.34], [-1.59, 4.58, 15.9], [0.0, 3.67, 18.99], [-1.59, 4.58, 20.54], [0.0, 3.67, 22.1], [-1.58, 4.58, 25.17], [-7.93, 0.91, 26.72], [-1.58, 4.58, 28.28], [-2.64, 3.16, 49.39], [-2.64, 0.4, 48.63], [-2.64, 3.16, 47.9], [-2.64, 0.42, 46.01], [-2.64, 3.16, 45.26], [-2.64, 0.42, 44.53], [-2.64, 3.17, 42.61], [-2.64, 0.42, 41.86], [-2.64, 3.17, 41.12], [-2.64, 0.42, 39.2], [-2.64, 3.17, 38.45], [-2.64, 0.42, 37.71], [-2.64, 3.17, 35.79], [-2.64, 0.42, 35.06], [-2.64, 3.16, 34.31], [-2.64, 0.41, 32.41], [-2.64, 3.16, 31.68], [-2.64, 0.42, 30.93], [-7.93, -2.34, 49.39], [-7.93, 0.4, 48.63], [-7.94, -2.34, 47.9], [-7.94, 0.42, 46.01], [-7.93, -2.34, 45.26], [-7.93, 0.42, 44.53], [-7.93, -2.33, 42.61], [-7.93, 0.42, 41.86], [-7.93, -2.33, 41.12], [-7.93, 0.42, 39.2], [-7.93, -2.33, 38.45], [-7.93, 0.42, 37.71], [-7.93, -2.33, 35.79], [-7.93, 0.42, 35.06], [-7.93, -2.32, 34.31], [-7.93, 0.45, 32.41], [-7.93, -2.33, 31.68], [-7.93, 0.4, 30.93], [-5.29, 0.41, 49.39], [-5.29, 3.15, 48.63], [-5.29, 0.41, 47.9], [-5.29, 3.17, 46.01], [-5.29, 0.41, 45.26], [-5.29, 3.17, 44.53], [-5.29, 0.42, 42.61], [-5.29, 3.17, 41.86], [-5.29, 0.42, 41.12], [-5.29, 3.17, 39.2], [-5.29, 0.42, 38.45], [-5.29, 3.17, 37.71], [-5.29, 0.42, 35.79], [-5.29, 3.17, 35.06], [-5.29, 0.41, 34.31], [-5.29, 3.16, 32.41], [-5.29, 0.42, 31.68], [-5.28, 3.17, 30.93]], "largest_force_eV_per_A": 0.073}, "run_times": ["structure search with the learned potential PET-MAD and D3 (114 atoms): 153 s on 16 vCPUs (AMD EPYC).", "r²SCAN+rVV10 potentials and edges of a bulk crystal in our DFT code, 2 runs (3 to 6 atoms): 4 to 5 s each on 16 vCPUs (Intel Xeon).", "HSE06 band edges of a bulk crystal in our DFT code, 2 runs (3 to 6 atoms): 6 to 8 s each on 16 vCPUs (AMD EPYC).", "r²SCAN+rVV10 relaxation of a slab in our DFT code, 3 runs (54 to 114 atoms): 18 to 501 s each on 16 vCPUs (AMD EPYC, Intel Xeon).", "r²SCAN+rVV10 single point of a slab in our DFT code, 3 runs (54 to 114 atoms): 32 to 134 s each on 16 vCPUs (AMD EPYC, Intel Xeon)."]}